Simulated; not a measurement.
{"material": "P4₂/nmc ZrO₂(100) on F-43m ZnTe(110)", "family": "junctions of semiconductors and insulators", "design": {"substrate": "ZnTe", "film": "ZrO2 P4_2/nmc", "fit": 1}, "method": "One abrupt interface between two stoichiometric slabs in vacuum, at 0 K, with the film strained to the substrate. Each crystal was relaxed beforehand in r²SCAN+rVV10 in VASP. The learned potential PET-MAD ranked its faces and endings, and with D3 chose the arrangement, and but for a ferromagnet set the film's thinning and inner displacements and each slab's far face, which DFT holds as they are. r²SCAN+rVV10 in our DFT code (PAW, 480 eV, dipole correction) relaxed up to 6 Å on each side of the interface, and the same atoms of each slab alone, for up to three pairs of endings. The values are those of the pair with the highest work of separation less what its two cuts cost in the potential. Band edges are those of the unstrained bulk crystals in HSE06, plus any spin–orbit shift from r²SCAN in VASP, lined up by the atoms' potentials in each slab's middle, and followed to the interface along any field there.", "check_against_measurements": {"summary": "The valence offsets were compared with published measurements on 103 pairs, whatever face was measured, and the conduction offsets on 40, many of them derived from measured gaps. They were 0.91 and 0.93 eV off (root mean square). Half of the valence offsets were within 0.38 eV, but 19 missed by over 1 eV, and the worst by 3.9 eV. Sorted afterwards, those with a face that is said to be made neutral by a partly filled plane, or with a warning of a field, did no better than predicting no change, and those with a gap of over 6 eV were about 1.2 eV off. The work and the dipole are unchecked. About a fifth of the library was added after this comparison: most of its magnets, ordered alloys and semimetals, every crystal of over 24 atoms, and those with Pr, Nd or a noble gas.", "properties": {"valence offset": {"bar": "missed, with a mean error in a change of 0.92 eV, against a bar of 0.35 and 1.76 for predicting no change", "least_change_taken_as_resolved": "0.95 eV"}, "conduction offset": {"bar": "missed, with a mean error in a change of 0.70 eV, against a bar of 0.35 and 1.42 for predicting no change", "least_change_taken_as_resolved": "0.95 eV"}}}, "warnings": ["Nothing tests whether the two crystals would react, or whether this interface could be grown. Other faces, endings or oxygen contents can give very different values."], "caution": "Some of these results are doubtful; see the notes after them.", "substrate": {"formula": "ZnTe", "space_group": "F-43m", "lattice_lengths_A": [6.085, 6.085, 6.085], "face": "(110)", "cells_in_the_ending": 1, "outer_planes_before_relaxing": "ZnTe, ZnTe at 2.2 Å", "hse06_gap_eV": 2.03, "spin_orbit_coupling_included": true, "bare_ionisation_energy_eV": 5.37, "bare_electron_affinity_eV": 3.34}, "film": {"formula": "ZrO2", "space_group": "P4_2/nmc", "lattice_lengths_A": [3.596, 3.596, 5.201], "face": "(100)", "cells_in_the_ending": 1, "outer_planes_before_relaxing": "ZrO₂, ZrO₂ at 1.8 Å", "hse06_gap_eV": 5.69, "spin_orbit_coupling_included": true, "bare_ionisation_energy_eV": 6.9, "bare_electron_affinity_eV": 1.21}, "fit": "3 cells of ZrO₂(100) on 2 of ZnTe(110), with [011] along [001], in 52.4 Å² and 135 atoms; the film is strained by −2.3% and −4.5% in the plane and +2.2% along its normal", "values": {"valence_offset_eV": -3.52, "conduction_offset_eV": 0.14, "work_of_separation_J_per_m2": 0.67, "shortest_distance_across_A": 1.88, "interface_dipole_eV": -1.99, "alignment": "between types I and II, as the two conduction edges are nearly level"}, "standard_errors": {}, "definitions": {"valence_offset_eV": "The film's valence edge less the substrate's.", "conduction_offset_eV": "The film's conduction edge less the substrate's.", "work_of_separation_J_per_m2": "The energy to part the interface into two relaxed slabs, with the film still strained.", "shortest_distance_across_A": "The shortest distance between an atom of the substrate and one of the film.", "interface_dipole_eV": "How far joining raises the film's levels against the substrate's, from where a common vacuum level puts them."}, "search": ["the learned potential PET-MAD, with D3's dispersion, relaxed 32 placings, and has a work of separation of 0.80 J/m² for this one", "ZnTe ends, before relaxing and in one cell of its face, in ZnTe, ZnTe at 2.2 Å", "ZrO₂ ends, before relaxing and in one cell of its face, in ZrO₂, ZrO₂ at 1.8 Å"], "other_endings": [], "bonding": "shortest distance across 1.88 Å (O–Zn, the film's atom first); contacts within 1.17 times their covalent radii and 0.7 Å of both atoms' shortest: O–Zn 1.9 per nm² at 1.88 Å, Zr–Te 3.8 per nm² at 3.04–3.66 Å", "structure": {"cell_A": [[0.0, 6.085, 0.0], [-8.606, 0.0, 0.0], [0.0, 0.0, 51.84]], "symbols": "Zn Te Zn Te Zn Te Zn Te Zn Te Zn Te Zn Te Zn Te Zn Te Zn Te Zn Te Zn Te Zn Te Zn Te Zn Te Zn Te Zn Te Zn Te Zr O O Zr O O Zr O O Zr O O Zr O O Zr O O Zr O O Zr O O Zr O O Zr O O Zr O O Zr O O Zr O O Zr O O Zr O O Zr O O Zr O O Zr O O Zr O O Zr O O Zr O O Zr O O Zr O O Zr O O Zr O O Zr O O Zr O O Zr O O Zr O O Zr O O Zr O O Zr O O Zr O O", "substrate_atoms": 36, "positions_from_the_learned_potential_A": [[-4.31, 5.62, 7.24], [-2.15, 4.4, 6.51], [-2.15, 3.06, 8.77], [-4.31, 1.53, 8.87], [-4.3, 6.07, 11.02], [-2.15, 4.55, 10.98], [-2.15, 3.04, 13.14], [-4.3, 1.52, 13.14], [-4.3, 0.0, 15.3], [-2.15, 4.56, 15.3], [-2.15, 3.04, 17.45], [-4.3, 1.52, 17.45], [-4.29, 6.08, 19.6], [-2.15, 4.54, 19.62], [-2.08, 2.97, 21.78], [-4.31, 1.55, 21.73], [-4.38, 5.63, 23.37], [-2.1, 4.52, 23.91], [-0.01, 5.62, 7.24], [-6.46, 4.4, 6.51], [-6.46, 3.06, 8.77], [-0.0, 1.53, 8.87], [-8.61, 6.07, 11.02], [-6.45, 4.55, 10.98], [-6.45, 3.04, 13.14], [0.0, 1.52, 13.14], [0.0, 0.0, 15.3], [-6.45, 4.56, 15.3], [-6.45, 3.04, 17.45], [0.0, 1.52, 17.45], [-8.6, 6.05, 19.58], [-6.44, 4.55, 19.59], [-6.48, 3.1, 21.82], [-8.56, 1.5, 21.67], [-8.58, 0.05, 23.87], [-6.54, 4.45, 24.06], [-8.02, 1.71, 45.02], [-1.5, 1.79, 45.33], [-0.1, 3.77, 45.27], [-2.27, 0.71, 43.61], [-0.15, 0.66, 43.42], [-7.33, 2.68, 43.39], [-7.88, 1.9, 41.47], [-1.3, 2.08, 41.5], [-8.46, 4.12, 41.58], [-2.14, 0.9, 39.72], [-0.07, 0.78, 39.72], [-7.26, 2.78, 39.72], [-7.86, 1.92, 37.89], [-1.32, 2.04, 37.88], [-8.48, 4.09, 37.89], [-2.14, 0.9, 36.05], [-0.07, 0.78, 36.05], [-7.26, 2.78, 36.05], [-7.86, 1.92, 34.21], [-1.32, 2.04, 34.21], [-8.48, 4.09, 34.21], [-2.14, 0.9, 32.37], [-0.07, 0.78, 32.37], [-7.26, 2.78, 32.37], [-7.81, 1.96, 30.53], [-1.36, 2.0, 30.51], [-8.49, 4.05, 30.54], [-2.17, 0.86, 28.83], [-0.16, 0.89, 28.42], [-7.13, 2.84, 28.71], [-7.76, 1.79, 26.79], [-0.04, 1.38, 25.18], [-0.24, 3.66, 26.97], [-2.28, 3.74, 45.02], [-4.37, 3.82, 45.33], [-2.97, 5.8, 45.27], [-5.13, 2.74, 43.61], [-3.02, 2.69, 43.42], [-1.59, 4.71, 43.39], [-2.14, 3.93, 41.47], [-4.17, 4.1, 41.5], [-2.72, 0.07, 41.58], [-5.01, 2.93, 39.72], [-2.94, 2.81, 39.72], [-1.52, 4.81, 39.72], [-2.13, 3.95, 37.89], [-4.19, 4.07, 37.88], [-2.74, 0.04, 37.89], [-5.01, 2.93, 36.05], [-2.94, 2.81, 36.05], [-1.52, 4.81, 36.05], [-2.13, 3.95, 34.21], [-4.19, 4.07, 34.21], [-2.74, 0.04, 34.21], [-5.01, 2.93, 32.37], [-2.94, 2.81, 32.37], [-1.52, 4.81, 32.37], [-2.11, 3.94, 30.61], [-4.15, 4.0, 30.45], [-2.79, 0.01, 30.6], [-4.99, 2.92, 28.54], [-2.79, 2.78, 28.39], [-1.52, 4.9, 28.8], [-2.24, 4.21, 26.95], [-4.3, 4.06, 26.86], [-2.79, 0.08, 26.94], [-5.15, 5.77, 45.02], [-7.24, 5.85, 45.33], [-5.84, 1.75, 45.27], [-8.0, 4.77, 43.61], [-5.89, 4.72, 43.42], [-4.46, 0.65, 43.39], [-5.01, 5.96, 41.47], [-7.04, 0.05, 41.5], [-5.59, 2.1, 41.58], [-7.88, 4.95, 39.72], [-5.81, 4.83, 39.72], [-4.39, 0.75, 39.72], [-4.99, 5.98, 37.89], [-7.06, 0.02, 37.88], [-5.61, 2.06, 37.89], [-7.88, 4.95, 36.05], [-5.81, 4.83, 36.05], [-4.39, 0.75, 36.05], [-4.99, 5.98, 34.21], [-7.06, 0.02, 34.21], [-5.61, 2.06, 34.21], [-7.88, 4.95, 32.37], [-5.81, 4.83, 32.37], [-4.39, 0.75, 32.37], [-5.06, 5.97, 30.59], [-7.15, 0.01, 30.46], [-5.63, 2.04, 30.58], [-7.94, 4.85, 28.53], [-5.76, 4.88, 28.78], [-4.38, 0.84, 28.82], [-5.05, 5.96, 27.14], [-7.09, 5.81, 26.91], [-5.65, 1.85, 26.79]], "relaxed_positions_A": [[-4.31, 5.62, 7.24], [-2.15, 4.4, 6.51], [-2.15, 3.06, 8.77], [-4.31, 1.53, 8.87], [-4.3, 6.07, 11.02], [-2.15, 4.55, 10.98], [-2.15, 3.04, 13.14], [-4.3, 1.52, 13.14], [-4.3, 0.0, 15.3], [-2.15, 4.56, 15.3], [-2.15, 3.04, 17.45], [-4.3, 1.52, 17.45], [-4.29, 6.09, 19.59], [-2.14, 4.55, 19.63], [-2.07, 2.97, 21.77], [-4.3, 1.56, 21.74], [-4.33, 5.64, 23.35], [-2.08, 4.5, 23.94], [-0.01, 5.62, 7.24], [-6.46, 4.4, 6.51], [-6.46, 3.06, 8.77], [-0.0, 1.53, 8.87], [-8.61, 6.07, 11.02], [-6.45, 4.55, 10.98], [-6.45, 3.04, 13.14], [0.0, 1.52, 13.14], [0.0, 0.0, 15.3], [-6.45, 4.56, 15.3], [-6.45, 3.04, 17.45], [0.0, 1.52, 17.45], [-8.59, 6.06, 19.57], [-6.43, 4.56, 19.6], [-6.46, 3.12, 21.82], [-8.54, 1.51, 21.69], [-8.56, 0.05, 23.87], [-6.49, 4.48, 24.09], [-8.05, 1.68, 45.05], [-1.54, 1.76, 45.36], [-0.14, 3.74, 45.29], [-2.3, 0.68, 43.64], [-0.19, 0.63, 43.45], [-7.36, 2.65, 43.42], [-7.92, 1.87, 41.5], [-1.34, 2.04, 41.53], [-8.49, 4.09, 41.61], [-2.17, 0.86, 39.75], [-0.11, 0.74, 39.75], [-7.29, 2.75, 39.75], [-7.9, 1.89, 37.91], [-1.36, 2.01, 37.91], [-8.51, 4.06, 37.91], [-2.17, 0.86, 36.08], [-0.11, 0.74, 36.08], [-7.29, 2.75, 36.08], [-7.9, 1.89, 34.24], [-1.36, 2.01, 34.24], [-8.51, 4.06, 34.24], [-2.17, 0.86, 32.4], [-0.11, 0.74, 32.4], [-7.29, 2.75, 32.4], [-7.84, 1.94, 30.53], [-1.38, 1.98, 30.55], [-8.52, 4.03, 30.56], [-2.2, 0.84, 28.85], [-0.18, 0.9, 28.47], [-7.15, 2.83, 28.72], [-7.79, 1.78, 26.8], [-0.09, 1.35, 25.22], [-0.26, 3.65, 27.01], [-2.31, 3.7, 45.05], [-4.4, 3.79, 45.36], [-3.01, 5.77, 45.29], [-5.17, 2.71, 43.64], [-3.05, 2.66, 43.45], [-1.63, 4.68, 43.42], [-2.18, 3.9, 41.5], [-4.21, 4.07, 41.53], [-2.76, 0.03, 41.61], [-5.04, 2.89, 39.75], [-2.98, 2.77, 39.75], [-1.56, 4.78, 39.75], [-2.16, 3.92, 37.91], [-4.23, 4.04, 37.91], [-2.77, 0.0, 37.91], [-5.04, 2.89, 36.08], [-2.98, 2.77, 36.08], [-1.56, 4.78, 36.08], [-2.16, 3.92, 34.24], [-4.23, 4.04, 34.24], [-2.77, 0.0, 34.24], [-5.04, 2.89, 32.4], [-2.98, 2.77, 32.4], [-1.56, 4.78, 32.4], [-2.14, 3.91, 30.61], [-4.18, 3.98, 30.49], [-2.83, -0.01, 30.62], [-5.02, 2.89, 28.55], [-2.8, 2.77, 28.42], [-1.54, 4.89, 28.82], [-2.26, 4.2, 26.95], [-4.32, 4.05, 26.88], [-2.82, 0.07, 26.96], [-5.18, 5.73, 45.05], [-7.27, 5.82, 45.36], [-5.87, 1.71, 45.29], [-8.04, 4.74, 43.64], [-5.92, 4.68, 43.45], [-4.5, 0.62, 43.42], [-5.05, 5.93, 41.5], [-7.08, 0.01, 41.53], [-5.63, 2.06, 41.61], [-7.91, 4.92, 39.75], [-5.84, 4.8, 39.75], [-4.42, 0.72, 39.75], [-5.03, 5.95, 37.91], [-7.09, -0.02, 37.91], [-5.64, 2.03, 37.91], [-7.91, 4.92, 36.08], [-5.84, 4.8, 36.08], [-4.42, 0.72, 36.08], [-5.03, 5.95, 34.24], [-7.09, -0.02, 34.24], [-5.64, 2.03, 34.24], [-7.91, 4.92, 32.4], [-5.84, 4.8, 32.4], [-4.42, 0.72, 32.4], [-5.09, 5.94, 30.6], [-7.17, -0.01, 30.5], [-5.66, 2.02, 30.6], [-7.96, 4.83, 28.55], [-5.78, 4.86, 28.8], [-4.41, 0.82, 28.83], [-5.09, 5.94, 27.14], [-7.12, 5.81, 26.95], [-5.67, 1.83, 26.81]], "largest_force_eV_per_A": 0.05}, "notes_on_the_results": {"known_limit": "The crystals have begun to react or mix, which the values include, where atoms have lost at least half of their shortest bonds to their own crystal and are bonded to the other: 1 O of ZrO₂ (from Zr to Zn). Our DFT code often warns that a k-mesh, which is shifted off Γ, lacks the crystal's symmetry. For 107 bulk crystals with that warning, the HSE06 gaps were within 0.1 eV of VASP's. Its effect on the slabs is untested.", "warnings": ["The interface has rearranged, moving an atom of O in ZrO₂ by 2.2 Å. The work includes that, and another search could end elsewhere."]}, "run_times": ["structure search with the learned potential PET-MAD and D3 (135 atoms): 378 s on 16 vCPUs (AMD EPYC).", "r²SCAN+rVV10 potentials and edges of a bulk crystal in our DFT code, 2 runs (2 to 6 atoms): 4 s each on 16 vCPUs (AMD EPYC).", "HSE06 band edges of a bulk crystal in our DFT code, 2 runs (2 to 6 atoms): 6 to 26 s each on 16 vCPUs (AMD EPYC, Intel Xeon).", "r²SCAN+rVV10 relaxation of a slab in our DFT code, 3 runs (36 to 135 atoms): 20 to 592 s each on 16 vCPUs (AMD EPYC).", "r²SCAN+rVV10 single point of a slab in our DFT code, 3 runs (36 to 135 atoms): 33 to 307 s each on 16 vCPUs (Intel Xeon)."]}